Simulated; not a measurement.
{"film": "amorphous SnO₂", "defect": "an oxygen vacancy", "series": "Oxygen vacancies in amorphous SnO₂, from site to site", "method": "Plane-wave PAW DFT in our DFT code, at the one k-point (¼, ¼, ¼) and at the film's own fixed lattice. r²SCAN found the structures, with the middle of a smooth cutoff at 330 eV in the searches and then at 540 eV. HSE06, DD-PBE0 and HISS are single points at those structures, at 510 eV. DD-PBE0 has 1/ε∞ = 0.259 of exact exchange, by the film's calculated ε∞, and HISS is a double range-separated hybrid. An even number of electrons was relaxed without spin, and then tested for a lower magnetic state in r²SCAN, but in the hybrids only at saddles with a narrow gap. \"HSE06, relaxed\" is no single point, but has each structure converged again in HSE06. At each charge DFT relaxed starting structures about the site, and for a full shell that stayed there a learned potential proposed more. The lowest form at the site was taken, which needn't be the lowest in the cell. Where hops were searched, it then settled, step by step, into any lower minimum that it reaches with its electrons kept, either over less than 0.2 eV or, if that minimum is no hop away, by a way no higher than its lowest hop. Values are for the settled form unless they say otherwise. A vacancy lies at that O site of the perfect film which is left over when all O are matched to those by the least movement, so it can move while trapped electrons stay on some of the same metals. An ionised one often settles at another site, and its main level then includes that move. Annealing, which wasn't done, would let an ionised one find lower sites and the glass close up further about it, and so raise its levels. Where no other start held two electrons, some moved metals or an O by 1 to 3 Å to make room for them, and how fast such a form arises is unknown. A hop moves an O or H by over 1.5 Å to another site, or changes what an H is bonded to. It keeps any trapped electrons at every minimum and saddle on its way, and in r²SCAN has a barrier back of at least 0.15 eV. Its barrier is r²SCAN's highest saddle over the start, with no zero-point energy or correction for images. Where it has several, those within 0.1 eV of that one were tested too, and some lower ones, as where its prefactor is large. Its rate adds the waiting time over any of them that lengthens the wait by a quarter or more in some method. An untested one may still be the slowest. A rate is along that one way, and counts no time in any minimum but the start. A hop's end may fall further. A single hop may be undone, so these aren't the activation energies of diffusion. Climbing-image nudged elastic bands (NEBs) ran towards the likeliest neighbouring minima. A saddle was sought at each hump, and any that converged was relaxed down both sides, until saddles, or NEBs with no hump, joined the two ends, or a few rounds had run. The lowest hops found are given, with each sort of end in turn. Rates are from harmonic transition-state theory with quantum modes and no thermal expansion, times Skodje and Truhlar's tunnelling factor for a parabolic barrier. A prefactor is one saddle's rate divided by exp(−barrier/kT), so it includes the zero-point energy, which the barrier leaves out. Every method's rate has r²SCAN's prefactor, in which any other mode within 15 cm⁻¹ of zero counts as 15. The modes are the whole cell's, at the lower cutoff. Structures and charges are r²SCAN's. A metal counts as bonded to O and to H within 2.6 and 2.35 Å for Sn. A bond to O is broken or made if it passes that by 0.15 Å on both sides. Coordinates are in Å from the O, the vacant site, the H or the middle of two H.", "film's_making": "The film is modelled by 6 cubic and periodic cells of 156 atoms, with no surface and no hydrogen of their own. They're fully oxidised (Sn at +4), so no cation dopes them, and they have no carriers. A learned potential cooled each from a melt, at 30 K/ps from 1,900 to 700 K, at no pressure. r²SCAN relaxed the cells to zero pressure, though a cube keeps a shear stress, mostly of 1 to 2 GPa, and aged them: it put a vacancy (neutral, and +2) or a proton at each O, or a hydride beside each metal atom, relaxed, undid that and relaxed again, and kept forms that were over 0.04 eV lower with no O–O or metal–metal bond. A wider search can still find lower ones. A sputtered or ALD film isn't made so, and its structure may differ.", "known_errors": "A random sample of defects was repeated, across some tens of amorphous oxides of In or Sn with various other cations. At the same structures, 55 r²SCAN barriers differed in VASP by 0.04 eV (root mean square; 5% of their mean). Against the RPA at the same structures, 227 barriers differed by 14% of their mean in r²SCAN, 8% in HSE06, 7% in DD-PBE0 and 18% in HISS (root mean squares). On average r²SCAN's were 7% lower, and HISS's 7% higher. The following tests are of the same methods in amorphous In–Ga–Zn oxides, and not in this film. At 34 sites r²SCAN's search was repeated with twice the effort and another seed. Of their 50 lowest barriers, 37 stayed within 0.05 eV. The rest moved by a median of 24%, and three several-fold, mostly as the defect began in another form. At the full cutoff and with opposite finite differences, 12 hops' r²SCAN prefactors moved by 0.08 of a decade (root mean square; 20%), but the harmonic approximation itself wasn't tested. Converged again in cells eight times as large, in r²SCAN at the lower cutoff, 61 barriers moved by 0.10 eV (root mean square; 12% of their mean), and most where the defect rearranges the film widely. Nine more had saddles whose filled level lay over r²SCAN's conduction edge or within 0.3 eV of it, and at least four of those ionised. Even with their electrons kept at the defect, the nine fell by 25% on average (17% in HSE06 at those structures), and two by over 75%. ", "lab_check": "Nothing that this method gives for defects in this film has been checked against measurements. Against six measured amorphous oxides with Sn or Mg, HSE06's gaps were on average 31% too narrow, and HISS's and DD-PBE0's 12 and 15% off (root mean squares). What follows is of the same method in oxides of In, Ga and Zn alone. We found no measured barrier or rate that is known to be this defect's, so these values are unchecked. Models of films' anneals and transistors' drift that were built on like calculations have missed their tests against measurements.", "cell": {"atoms": "Sn52 O104", "side_Å": 12.63, "film's_density_g/cm³": 6.41}, "site": "cell 2, site 153 (Sn3), an O that was chosen at random, apart from its cell's others", "charges": [{"charge": "+2", "start": {"vacant_O_site_in_the_perfect_film,_which_isn't_the_chosen_one": {"its_metals_(and_how_many_O_each_has)": "Sn at 2.10 Å (6 O), Sn at 2.11 Å (5 O), Sn at 2.21 Å (5 O)", "Bader_charge_e": -1.29, "electron's_potential_energy_over_the_mean_at_O_eV": -0.56}}, "search": "20 relaxations at neighbouring places, 37 NEBs and 42 saddles", "hops": [{"hop": "the vacancy moves", "saddles_on_the_way": 2, "film's_change": {"furthest_move": "Sn by 1.68 Å", "move_over_0.5_Å": "1 Sn and 3 O", "bonds_broken": "6 Sn–O", "bonds_made": "4 Sn–O"}, "saddle": {"its_unstable_mode_moves_most": "O", "moving_O's_metals": "Sn at 1.86 Å (4 O), Sn at 1.93 Å (6 O)", "atoms_within_3.5_Å_of_the_moving_O_xyz": "O 0.00 0.00 0.00; Sn -1.38 -1.09 -0.61; Sn 1.32 1.10 0.87; O -1.64 0.38 -1.94; O 2.58 -0.22 -0.04; O -0.26 1.95 1.84; O 0.94 -0.13 2.69; O 1.12 2.54 -0.92; Sn -0.41 2.03 -2.09; O 0.83 -1.93 -2.13; O 1.31 -2.83 0.54; Sn 0.90 -2.06 2.27; O -3.08 -0.91 0.42; O -1.10 -2.65 1.57; Sn 2.59 -2.15 -0.80", "imaginary_wavenumber_cm⁻¹": 138}, "end": {"metals_about_the_emptied_site": "Sn3"}, "end_over_the_start_eV": {"r²SCAN": 0.23, "HSE06": 0.19, "DD-PBE0": 0.18, "HISS": 0.07, "HSE06, relaxed": 0.17}, "barrier_eV": {"r²SCAN": 0.74, "HSE06": 0.71, "DD-PBE0": 0.71, "HISS": 0.62, "HSE06, relaxed": 0.7}, "barrier's_range_across_methods": {"eV": 0.11, "percent_of_their_mean": 16}, "zero-point_change_eV": -0.03, "other_saddles_that_slow_it": [{"over_r²SCAN's_highest_eV": {"r²SCAN": -0.26, "HSE06": -0.15, "DD-PBE0": -0.14, "HISS": 0.03}, "imaginary_wavenumber_cm⁻¹": 65, "zero-point_change_eV": -0.04, "prefactor_THz": {"100 °C": 26.0, "250 °C": 24.0, "400 °C": 23.0}}], "rates": {"100 °C": {"prefactor_THz": 150.0, "log10_of_the_rate_per_second": {"r²SCAN": 4.2, "HSE06": 4.5, "DD-PBE0": 4.6, "HISS": 4.5, "HSE06, relaxed": 4.7}, "range_in_decades": 0.4}, "250 °C": {"prefactor_THz": 160.0, "log10_of_the_rate_per_second": {"r²SCAN": 7.1, "HSE06": 7.3, "DD-PBE0": 7.3, "HISS": 7.0, "HSE06, relaxed": 7.3}, "range_in_decades": 0.3}, "400 °C": {"prefactor_THz": 170.0, "log10_of_the_rate_per_second": {"r²SCAN": 8.7, "HSE06": 8.7, "DD-PBE0": 8.7, "HISS": 8.4, "HSE06, relaxed": 8.8}, "range_in_decades": 0.3}}, "notes": ["Its rates count the other saddle given too, while the barrier and the prefactor beside them are those of r²SCAN's highest alone. A height over it is from single points at both saddles, as the search left them, with spin tested only at a narrow gap. Relaxed HSE06 takes HSE06's."]}, {"hop": "the vacancy moves", "saddles_on_the_way": 3, "film's_change": {"furthest_move": "O by 2.19 Å", "move_over_0.5_Å": "15 O and 6 Sn", "bonds_broken": "12 Sn–O", "bonds_made": "9 Sn–O"}, "saddle": {"its_unstable_mode_moves_most": "O", "moving_O's_metals": "Sn at 1.94 Å (5 O), Sn at 1.95 Å (5 O)", "atoms_within_3.5_Å_of_the_moving_O_xyz": "O 0.00 0.00 0.00; Sn -0.09 -1.93 0.24; Sn 0.23 1.39 -1.34; O 0.81 -0.09 -2.63; O 0.67 0.74 2.62; O 1.08 -1.94 1.86; O -1.69 1.78 -1.62; O 1.54 -2.34 -0.94; O -1.93 -2.26 0.85; O -0.67 2.77 1.39; O 1.46 2.77 -0.50; Sn 2.36 -0.34 2.35", "imaginary_wavenumber_cm⁻¹": 81}, "end": {"metals_about_the_emptied_site": "Sn3"}, "end_over_the_start_eV": {"r²SCAN": 1.31, "HSE06": 1.53, "DD-PBE0": 1.55, "HISS": 1.88, "HSE06, relaxed": 1.51}, "barrier_eV": {"r²SCAN": 1.57, "HSE06": 1.72, "DD-PBE0": 1.74, "HISS": 2.02, "HSE06, relaxed": 1.71}, "barrier's_range_across_methods": {"eV": 0.45, "percent_of_their_mean": 26}, "zero-point_change_eV": -0.08, "rates": {"100 °C": {"prefactor_THz": 4400.0, "log10_of_the_rate_per_second": {"r²SCAN": -5.5, "HSE06": -7.6, "DD-PBE0": -7.9, "HISS": -11.6, "HSE06, relaxed": -7.4}, "range_in_decades": 6.1}, "250 °C": {"prefactor_THz": 3700.0, "log10_of_the_rate_per_second": {"r²SCAN": 0.5, "HSE06": -1.0, "DD-PBE0": -1.2, "HISS": -3.9, "HSE06, relaxed": -0.9}, "range_in_decades": 4.3}, "400 °C": {"prefactor_THz": 3500.0, "log10_of_the_rate_per_second": {"r²SCAN": 3.8, "HSE06": 2.7, "DD-PBE0": 2.5, "HISS": 0.4, "HSE06, relaxed": 2.8}, "range_in_decades": 3.4}}, "notes": ["Its prefactor is unusually large, as the modes are much softer at the saddle. The harmonic rate may be too high, or another of its saddles may limit it."]}, {"hop": "the vacancy moves", "saddles_on_the_way": 3, "film's_change": {"furthest_move": "O by 2.35 Å", "move_over_0.5_Å": "5 O and 1 Sn", "bonds_broken": "6 Sn–O", "bonds_made": "5 Sn–O"}, "saddle": {"its_unstable_mode_moves_most": "O", "moving_O's_metals": "Sn at 1.95 Å (5 O), Sn at 2.05 Å (6 O)", "atoms_within_3.5_Å_of_the_moving_O_xyz": "O 0.00 0.00 0.00; Sn 0.40 1.68 0.91; Sn 0.16 -1.67 -1.18; O -1.75 -1.30 -1.62; O 1.93 -1.93 -0.31; O 1.72 0.66 2.10; O 0.52 2.75 -0.75; O 0.46 -0.49 -2.85; O -2.90 0.78 0.18; O -1.36 2.10 1.75; Sn 0.86 1.51 -2.66; O 0.42 -2.22 2.36; O 2.64 1.35 -1.69; O -1.28 1.35 -2.91; Sn 0.68 -0.53 3.37", "imaginary_wavenumber_cm⁻¹": 74}, "end": {"metals_about_the_emptied_site": "Sn3"}, "end_over_the_start_eV": {"r²SCAN": 1.21, "HSE06": 1.31, "DD-PBE0": 1.31, "HISS": 1.41, "HSE06, relaxed": 1.29}, "barrier_eV": {"r²SCAN": 1.57, "HSE06": 1.72, "DD-PBE0": 1.74, "HISS": 1.91, "HSE06, relaxed": 1.7}, "barrier's_range_across_methods": {"eV": 0.34, "percent_of_their_mean": 20}, "zero-point_change_eV": -0.07, "other_saddles_that_slow_it": [{"over_r²SCAN's_highest_eV": {"r²SCAN": -0.04, "HSE06": 0.06, "DD-PBE0": 0.07, "HISS": 0.25}, "imaginary_wavenumber_cm⁻¹": 117, "zero-point_change_eV": -0.11, "prefactor_THz": {"100 °C": 5500.0, "250 °C": 4000.0, "400 °C": 3500.0}}], "rates": {"100 °C": {"prefactor_THz": 820.0, "log10_of_the_rate_per_second": {"r²SCAN": -6.3, "HSE06": -8.6, "DD-PBE0": -8.9, "HISS": -13.5, "HSE06, relaxed": -8.3}, "range_in_decades": 7.2}, "250 °C": {"prefactor_THz": 710.0, "log10_of_the_rate_per_second": {"r²SCAN": -0.3, "HSE06": -1.9, "DD-PBE0": -2.1, "HISS": -5.2, "HSE06, relaxed": -1.7}, "range_in_decades": 4.9}, "400 °C": {"prefactor_THz": 670.0, "log10_of_the_rate_per_second": {"r²SCAN": 3.0, "HSE06": 1.8, "DD-PBE0": 1.6, "HISS": -0.7, "HSE06, relaxed": 1.9}, "range_in_decades": 3.7}}, "notes": ["Its rates count the other saddle given too, while the barrier and the prefactor beside them are those of r²SCAN's highest alone. A height over it is from single points at both saddles, as the search left them, with spin tested only at a narrow gap. Relaxed HSE06 takes HSE06's."]}]}, {"charge": "0", "start": {"vacant_O_site_in_the_perfect_film": {"its_metals_(and_how_many_O_each_has)": "Sn at 2.00 Å (6 O), Sn at 2.06 Å (6 O), Sn at 2.19 Å (6 O)", "Bader_charge_e": -1.3, "electron's_potential_energy_over_the_mean_at_O_eV": 0.13}, "trapped_electrons": {"of_the_highest_filled_level": "Sn with 4 O has 18% (and gains 0.74 e), Sn with 5 O has 10% (and gains 0.39 e)", "closest_of_those_metals": "Sn–Sn at 2.89 Å, against 3.94 in the perfect film"}}, "search": "14 relaxations at neighbouring places, 14 NEBs and 13 saddles", "ionising": "It can give electrons to the conduction band. In r²SCAN the lowest such way found has its top 0.02 eV over the start. That is only an upper bound, and has no rate, since the band lies well over its true edge at this k-point.", "hops": "None with a converged saddle and its electrons trapped all the way was found within about 3.5 eV, which doesn't show that there is none.", "notes": ["The search went on past any minimum in which its electrons stayed on the same two metals, or in the same lone pair of a Sn, Sb or Ge, and counted that as its own site."]}], "note_on_the_runs": "A run of rough relaxations has up to four, with the time of all and the steps of the longest.", "run_times": ["rough r²SCAN relaxations of a search, in our DFT code, 12 runs (155 atoms): 161 to 2,223 s each on 4 vCPUs (AMD EPYC, Intel Xeon).", "rough r²SCAN bands, with their saddles and descents, in our DFT code, 51 runs (155 atoms): 248 to 4,481 s each on 4 vCPUs (AMD EPYC, Intel Xeon).", "r²SCAN saddle search and single point, in our DFT code, 4 runs (155 atoms): 194 to 636 s each on 8 vCPUs (AMD EPYC, Intel Xeon).", "single points in HSE06, DD-PBE0, HISS, with the search for lower states, in our DFT code, 6 runs (155 atoms): 35 to 57 s each on one H100.", "HSE06 saddle search and single point, in our DFT code, 3 runs (155 atoms): 27 to 37 s each on one H100.", "r²SCAN relaxation and single point, in our DFT code, 3 runs (155 atoms): 213 to 324 s each on 8 vCPUs (AMD EPYC, Intel Xeon).", "HSE06 relaxation and single point, in our DFT code, 3 runs (155 atoms): 21 to 30 s each on one H100.", "the whole cell's rough r²SCAN force constants, by finite differences, in our DFT code, 6 runs (155 atoms): 145 to 173 s each on one H100.", "single points in r²SCAN, HSE06, DD-PBE0, HISS, with the search for lower states, in our DFT code, 4 runs (155 atoms): 35 to 50 s each on one H100."]}